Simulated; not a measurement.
{"formula": "UTiO5", "space_group": "C2/c", "property": "Bader charges", "method": {"name": "r²SCAN, with Bader's analysis of the density", "program": "our DFT code", "known_error": "In our tests on over 100 crystals, our DFT code's and VASP's mean charges of an element differed by 0.01 e in the median, and by about 0.3 e at most, in perchlorates, where our DFT code's match a calculation with all the electrons."}, "notes": ["Sites are numbered by element in the order of the structure's list, and are given only where an element's atoms differ by 0.05 e or more.", "A Bader charge is not an oxidation state: in a salt it's usually smaller, and in an alloy it also counts how the atoms share the space.", "Our own script averages the atoms' charges, and gives any maximum of the density on a bond between two like atoms of a non-metal or metalloid to those atoms.", "The values leave out spin–orbit coupling.", "The remaining notes are on the crystal's structure and ground state.", "Where empty 5f levels set the gap, that in r²SCAN can be far narrower than a hybrid functional's, and we haven't tested it against measurement.", "With spin–orbit coupling a gap in r²SCAN is usually too narrow, so it needn't be nearer the real one than the gap without."], "values": {"mean_charges_e": {"U": 3.07, "Ti": 2.38, "O": -1.09}, "charges_of_unlike_sites_e": {"O1": -1.16, "O2": -1.14, "O3": -1.01}, "mean_basin_volumes_Å3": {"U": 14.0, "Ti": 6.9, "O": 14.0}}, "structure": {"cell": {"a": 8.607, "b": 6.317, "c": 7.375, "beta": 114.97}, "sites": [["U", "4e", 0, 0.4532, 0.25], ["Ti", "4a", 0, 0, 0], ["O", "4e", 0, 0.077, 0.25], ["O", "8f", 0.013, 0.2992, 0.9667], ["O", "8f", 0.2408, 0.4636, 0.3666]], "relaxed_in": "r²SCAN", "starting_structure": "a guess, made by putting other elements into another crystal's structure, and relaxing or resizing it with learned potentials"}, "ground_state": {"method": "r²SCAN", "program": "our DFT code", "energy_above_hull_meV_per_atom": 0, "magnetic_order": "none"}, "run_times": {"this_property": ["Our DFT code, r²SCAN single point with Bader charges (14 atoms, 245 k-points): 10 s on 16 vCPUs (AMD EPYC)."]}}